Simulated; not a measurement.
{"formula": "Ba3Sr2Ti5O15", "space_group": "C2/m", "property": "the electronic and static permittivities, Born charges and optical vibrations at Γ", "method": {"name": "the dielectric response, starting from the crystal as relaxed in PBEsol", "program": "our DFT code", "run_in": "PBEsol", "as_run": ["Our DFT code calculated the response to a field and the vibrations at Γ by perturbation theory in PBEsol, for the relaxed crystal."], "by_quantity": ["birefringence: PBEsol, of the electrons alone, at long wavelengths; in size", "refractive index: PBEsol, of the electrons alone, at long wavelengths"], "in_general": "Perturbation theory gives the electronic permittivity and, except in most magnets, the Born charges. Where it can't take the ground state's functional, another stands in. Harmonic vibrations give the ions' part. Against measurements, r²SCAN's electronic permittivity was typically 5% off (HSE06's 2%), at worst 31% high or 66% low, and the top frequency 3%. Across 120 crystals, r²SCAN's static permittivity was typically 4% off below 20, and 21% above. Our DFT code gives the electrons' response and force constants. A repeat uses VASP. Our own scripts take slopes where runs give only forces or Berry phases, impose symmetry and sum rules, find the modes, and apply Gonze and Lee's formulas.", "caveats": ["The real crystal has Ba and Sr at random. This is an ordered model of it, in a supercell of five formula units, which isn't cubic."]}, "notes": ["Our DFT code calculated the response to a field and the vibrations at Γ by perturbation theory in PBEsol, for the relaxed crystal."], "caution": "Some of these results are doubtful; see the notes after them.", "structure": {"cell": {"a": 16.702, "b": 5.572, "c": 6.824, "beta": 105.8}, "sites": [["Ba", "2a", 0, 0, 0], ["Ba", "4i", 0.4001, 0, 0.6012], ["Sr", "4i", 0.1998, 0, 0.8009], ["Ti", "2c", 0, 0, 0.5], ["Ti", "4i", 0.201, 0, 0.2999], ["Ti", "4i", 0.3981, 0, 0.0996], ["O", "2b", 0, 0.5, 0], ["O", "4f", 0.25, 0.25, 0.5], ["O", "4i", 0.1005, 0, 0.3995], ["O", "4i", 0.2994, 0, 0.1989], ["O", "8j", 0.0522, 0.2477, 0.7002], ["O", "8j", 0.1531, 0.2503, 0.0973]], "relaxed_in": "PBEsol", "starting_structure": "a guess, made by putting Sr on some of the Ba sites of a supercell of BaTiO3"}, "values": {"electronic_permittivity": 6.57, "static_permittivity": null, "refractive_index": 2.563, "birefringence": 0.003, "lowest_optical_vibration_at_Γ_in_cm⁻¹": -145, "highest_vibration_at_Γ_without_the_longitudinal_shift_in_cm⁻¹": 765, "highest_vibration_at_Γ_with_the_longitudinal_shift_in_cm⁻¹": 765}, "notes_on_the_results": {"notes": ["Electronic permittivity ε∞, with the ions held: 6.57 along b, and from 6.56 to 6.58 in the plane of a and c, with a mean of 6.57. Well below the gap and above the vibrations, the mean gives a refractive index of 2.563, and the birefringence is 0.003.", "Born charges in e, as means over directions, with their range over an element's sites: Ba +2.76 to +2.77, Sr +2.58, Ti +7.29 to +7.36, O −3.36 to −3.33.", "The static permittivity is too unsure to count as a result. A vibration at Γ is imaginary, at 145i cm⁻¹, so in PBEsol the crystal would distort, unless zero-point motion or heat holds it. The ions' response holds only at a minimum. Moving the atoms along the vibration at 145i cm⁻¹ would lower the space group to C2. From the electrons and the real vibrations alone, the static permittivity would be 9.72 along b, and from 9.76 to 9.93 in the plane of a and c, with a mean of 9.80.", "Optical vibrations at Γ, without the longitudinal shift, run from 145i to 765 cm⁻¹, and number 72. Other imaginary ones lie at 144i and 143i cm⁻¹. The lowest one's kinetic energy is 58% O and 41% Ti, and the highest one's 97% O. With the field that a long polar wave brings, the polar vibrations reach 764 cm⁻¹ at most, so the highest frequency is still the 765 of one that isn't polar.", "By site, the lowest vibration's kinetic energy is 17% O5, 17% O6, 17% Ti2 and 16% Ti3."], "on_the_method": {"caveats": ["The static permittivity is too unsure to count as a result. A vibration at Γ is imaginary, at 145i cm⁻¹, so in PBEsol the crystal would distort, unless zero-point motion or heat holds it.", "Other imaginary ones lie at 144i and 143i cm⁻¹."]}}, "run_times": {"this_calculation": ["Our DFT code, PBEsol DFPT Γ-point phonons, permittivity and Born charges with their ground state (25 atoms, 60 k-points, further k-points of its own for the field's response): 3.8 min on 16 vCPUs (Intel Xeon)."]}}